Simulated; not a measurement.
{"property": "local vibrational modes of a defect", "host": "wurtzite AlN", "formula": "AlN", "defect": "B on a site of Al paired with Ga on a site of Al", "symbol": "B_Al–Ga_Al", "charge": "+1", "space_group_of_the_host": "P6_3mc", "series": ["Local modes of B on a site of Al paired with another defect, in wurtzite AlN", "Local modes of B_Al–Ga_Al in wurtzite AlN, by charge", "Local modes of B_Al–Ga_Al(+1) across hosts"], "method": "Every value is calculated by DFT, and not measured, in the plane-wave PAW program VASP 6.6.1, and is in the meta-GGA r²SCAN unless it's under another method's name. The cell has 72 sites, on the lattice of r²SCAN in our DFT code, with one mean-value k-point, a cutoff of 500 eV and the PAW files Al, B_GW, Ga_d_GW and N_GW_new. Its charge has a uniform background, and its forces no correction for that. Each run began with a rough one in PBEsol, from neutral atoms, whose mismatch in charge can set off a BRMIX warning there. The form and spin that it starts from were the lowest at this charge in HSE06, in a search of many sites, shapes and spins in our DFT code, on an earlier build, in which this charge is stable for some Fermi levels. That leaves out states whose carrier spreads into the host's bands. Such a search misses a lower form in about 4% of cases. r²SCAN relaxed that start, and moved the light atom (B#1) by ±0.02 Å along three axes. The other force constants began as the perfect supercell's in r²SCAN, with guessed springs for new bonds. Those that a local mode needs were then calculated, by further moves along it, until at least 95% of it lay along calculated moves. That analysis is by our own code. To compare methods, the screened hybrid HSE06 and the GGAs PBEsol and RPBE were each set to relax the defect in that cell, and to move it there along the highest of those modes, up to three (only the highest of a degenerate set), allowing for a small change in their shape. All keep that one lattice. Each method's own would change its values. There is no dispersion term, spin–orbit coupling, temperature or zero-point expansion of the lattice.", "lab_check": "For modes of heavier atoms, r²SCAN passed a check against 45 measured lines in semiconductors, with none in an oxide. It found no mode for one. Its harmonic values of the rest were 2.0% off on average and 9% at worst, and its changes between defects in one host were 8% off, with the right sign in 269 of the 270 that were over 3%. HSE06 was about 2% off, and PBEsol and RPBE 3 to 4% too low. Over both H and heavier atoms, 45 isotope shifts were 4.6% off. Most of the measured lines were read in abstracts, reviews and tables, and no mode in a gap of the host's bands was among them.", "known_error": "In 95 defects in oxides, nitrides and other crystals with wide gaps, a cell of about twice this size changed local modes by 0.5% on average and 2.6% at most, but for one that relaxed otherwise. A 2×2×2 k-mesh changed those of about 120 defects by 0.2% on average and 3% at most. Harder PAW files at 950 eV changed 115 defects' modes by 0.5% on average and 7% at most. Moving every atom changed three defects' by at most 0.2%. A mode near a band's edge can count as local in one cell and not in another, and one can be missed if it's weakly localised, above all in a gap, or if it lies mostly on a displaced neighbour. Under 1,000 cm⁻¹ HSE06's values, which come from its forces, are now and then rough. ", "definitions": "A local mode here lies outside the perfect crystal's phonon bands (over 1% above their top, or in a gap and 2.5% clear of them), and has at least 30% of its kinetic energy on the light atoms and their neighbours. The defect's other atoms may have modes of their own, which are given apart, and only where they were calculated and lie over 2% above the bands. The point group is that of the atoms within about 3 Å of the defect, to 0.05 Å. Modes that it makes degenerate are given as one, at their mean, since the cell's shape and its k-points can split them, and can lower the point group too. Wavenumbers are harmonic unless they're called anharmonic, and are for each element's commonest isotope. Whether a mode shows in infrared absorption or Raman scattering isn't calculated. A light atom's force constants and own wavenumbers are with every other atom held, along its three principal axes, and aren't lines of a spectrum. Its quartiles are those of the wavenumbers among which its kinetic energy along that axis is shared once all atoms move. Inside the host's bands these are rough, since they rest mostly on the perfect crystal's force constants, and are no sharp lines. A small v is a vacancy.", "structure_in_r²SCAN": {"shape": "One Ga lies on a 4-fold site of Al, with 4 N at 1.93 to 2.03 Å. One B lies 0.51 Å from a 4-fold site of Al, with 3 N at 1.52 to 1.53 Å. Those two atoms are 3.10 Å apart.", "point_group": "C1", "atoms_Å": {"B#1": "0.000 0.000 0.000", "N#2": "1.303 0.386 -0.689", "N#3": "-1.327 0.363 -0.668", "N#4": "0.016 -0.400 1.478", "Ga#5": "3.054 -0.495 -0.154", "N#6": "0.014 -2.530 -0.862"}, "largest_force_left_eV/Å": 0.003}, "electrons_in_r²SCAN": {"net_spin_μB": 1, "moments_in_the_atoms'_spheres_μB": {"N#6": 0.56}, "least_gap_within_one_spin_at_the_k_point_eV": 1.51, "energies_of_other_net_spins_above_it_unrelaxed_eV": {"3 μB": 5.26}}, "top_of_the_host's_phonon_bands_in_r²SCAN": "898 cm⁻¹, from the force constants of a perfect cell of 160 sites. Those lack the long-range field of the longest longitudinal optical waves, which may lie higher, or in a gap. Without that field a gap among the optical bands can also close, and a mode in it then isn't listed.", "local_modes": [{"r²SCAN_wavenumber_cm⁻¹": 962, "degeneracy": 1, "lies": "7% above the host's phonon bands", "shares_of_its_kinetic_energy": {"B#1": 0.6, "N#2": 0.17, "N#3": 0.05, "N#4": 0.04}, "moves_for_a_longest_of_1": {"B#1": "-0.90 -0.15 0.41", "N#2": "0.40 0.07 -0.23", "N#3": "0.26 0.01 -0.02", "N#4": "0.17 0.04 -0.14"}, "changes_of_bonds_with_those_moves": {"B#1–N#2": 1.46, "B#1–N#3": -0.78, "B#1–N#4": -0.57}, "direction_of_B#1's_move": "66° from the c axis", "isotopes_in_r²SCAN": [{"change": "¹⁰B in place of ¹¹B at B#1", "wavenumber_cm⁻¹": 991, "shift_cm⁻¹": 29.1}, {"change": "¹⁵N in place of ¹⁴N at N#2", "wavenumber_cm⁻¹": 957, "shift_cm⁻¹": -4.9}], "by_method_cm⁻¹": {"r²SCAN": 962, "HSE06": 992, "PBEsol": 965, "RPBE": 969}, "methods'_range_as_%_of_their_mean": 3.1}, {"r²SCAN_wavenumber_cm⁻¹": 954, "degeneracy": 1, "lies": "6% above the host's phonon bands", "shares_of_its_kinetic_energy": {"B#1": 0.58, "N#3": 0.12, "N#4": 0.1, "N#2": 0.03}, "moves_for_a_longest_of_1": {"B#1": "-0.44 0.30 -0.85", "N#2": "0.04 -0.07 0.19", "N#3": "0.28 -0.08 0.27", "N#4": "0.09 -0.12 0.34"}, "changes_of_bonds_with_those_moves": {"B#1–N#2": -0.16, "B#1–N#3": -1.2, "B#1–N#4": 1.26}, "direction_of_B#1's_move": "32° from the c axis", "isotopes_in_r²SCAN": [{"change": "¹⁰B in place of ¹¹B at B#1", "wavenumber_cm⁻¹": 982, "shift_cm⁻¹": 27.8}], "by_method_cm⁻¹": {"r²SCAN": 954, "HSE06": 984, "PBEsol": 960, "RPBE": 959}, "methods'_range_as_%_of_their_mean": 3.1}], "light_atoms_in_r²SCAN": [{"atom": "B#1", "neighbours_Å": {"N#2": 1.523, "N#3": 1.53, "N#4": 1.531}, "principal_axes": [{"axis": "-0.92 -0.14 0.37", "force_constant_eV/Å²": 27.4, "own_wavenumber_cm⁻¹": 822, "quartiles_cm⁻¹": [520, 960, 960]}, {"axis": "-0.40 0.31 -0.86", "force_constant_eV/Å²": 26.6, "own_wavenumber_cm⁻¹": 810, "quartiles_cm⁻¹": [510, 950, 950]}, {"axis": "0.00 0.94 0.34", "force_constant_eV/Å²": 16.8, "own_wavenumber_cm⁻¹": 644, "quartiles_cm⁻¹": [520, 690, 770]}]}], "bonds_by_method_Å": {"mean from B#1 to N#2, N#3 and N#4": {"r²SCAN": 1.528, "HSE06": 1.523, "PBEsol": 1.527, "RPBE": 1.528}}, "host_crystal": {"primitive_cell_Å": ["3.1071 0.0000 0.0000", "-1.5536 2.6908 0.0000", "0.0000 0.0000 4.9789"], "supercell_matrices": {"72 sites": [[-3, -1, -1], [3, 1, -1], [0, -3, 1]]}}, "run_times": ["r²SCAN relaxation, force constants and local modes, in VASP, in the small cell (72 atoms): 2,410 s on 16 vCPUs (AMD EPYC).", "HSE06 relaxation and displacements, in VASP, in the small cell (72 atoms): 1,111 s on 32 vCPUs (AMD EPYC).", "PBEsol relaxation and displacements, in VASP, in the small cell (72 atoms): 310 s on 16 vCPUs (AMD EPYC).", "RPBE relaxation and displacements, in VASP, in the small cell (72 atoms): 544 s on 16 vCPUs (AMD EPYC).", "r²SCAN single point at another spin, in VASP, in the small cell (72 atoms): 143 s on 16 vCPUs (AMD EPYC)."]}